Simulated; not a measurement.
{"series": "Pairs of Be on a site of Si with a defect between the sites in 4H-SiC, at the charge 0", "what_changes": "the partner", "about": "These values are gathered from the members' own records, and the series may have further members that aren't given here. A pair of members is compared in the methods that have both. The methods disagree on it if two put it in opposite orders, each by more than any stated margin, and it's otherwise too close to tell if one is within that margin. Signs are counted likewise. A percentage is null where the mean size is within the margin. Agreement between methods doesn't show that they're right.", "quantities": [{"quantity": "the relaxation volume, in Å³", "methods_and_checks": ["Plane-wave PAW DFT, from supercells' stresses, with each method on its own lattice. Against measurements, and as a share of their mean size, HSE06 missed the volumes of 12 dopants in Si, Ge, GaAs and diamond by 20% on average, the pressure shifts of 16 levels in Si, Ge, GaAs and InP by 19%, and the traceless dipoles of 6 defects in Si and diamond by 26%, with every clear sign right. Most of those levels' shifts are largely the band's own. No other host was checked, and so no oxide or nitride."], "members": [{"member": "an interstitial F", "HSE06": 8.8, "DD-r²SCAN": 8.9, "r²SCAN": 9.0}, {"member": "an interstitial H", "HSE06": 3.0, "DD-r²SCAN": 3.1, "r²SCAN": 2.7}, {"member": "an interstitial O", "HSE06": 4.7, "r²SCAN": 5.1, "HSEsol": 4.4}], "agreement": {"margin": 0.7, "all methods": {"on_each_member's_sign": {"agree": 3, "disagree": 0}, "on_each_pair's_order": {"agree": 3, "disagree": 0}}, "r²SCAN against HSE06": {"on_each_member's_sign": {"agree": 3, "disagree": 0}, "on_each_pair's_order": {"agree": 3, "disagree": 0}, "mean_difference": 0.1, "mean_absolute_difference_as_percent_of_the_mean_size": 5.5, "mean_absolute_difference_in_changes_between_members_as_percent_of_their_mean_size": 12.1}, "DD-r²SCAN against HSE06": {"on_each_member's_sign": {"agree": 2, "disagree": 0}, "on_each_pair's_order": {"agree": 1, "disagree": 0}, "mean_difference": 0.1, "mean_absolute_difference_as_percent_of_the_mean_size": 1.7, "mean_absolute_difference_in_changes_between_members_as_percent_of_their_mean_size": 0.0}}}]}